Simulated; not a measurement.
{"title": "Diffusion of Sn through Nb₄N₃, as an interstitial", "series": ["Guests in Nb₄N₃, between the sites", "Sn in conducting nitrides, between the sites"], "method": "Plane-wave PAW DFT in our DFT code, in a neutral periodic cell of the ideal crystal, of fixed size, at 0 K, with no zero-point energy or spin–orbit coupling. The learned potentials PET-MAD-S 1.6 and PET-OMat-S 1.0 proposed starting structures, and give none of the values. r²SCAN relaxed them with quicker settings: a 2×2×2 k-mesh, a smearing of 0.2 eV, coarser grids, larger cores for a host's late metals, and plane waves that fade out around 390 eV. r²SCAN's energies are single points at those structures, on a 6×6×6 mesh (interpolated from a coarser one) with that cutoff at 510 eV and a search for lower electronic and magnetic states, and are extrapolated from a smearing of 0.1 eV to none. PBEsol, RPBE and optB86b-vdW gave single points on the coarse mesh, with spin only where r²SCAN has moments and with those structures stretched to each one's own lattice, and take r²SCAN's correction for the mesh.", "search": "As the barrier was high, each potential first led a narrow search of its own. Since a low form had been set aside, a wider search let a displaced atom go about 6.1 Å from the guest, in place of 4.7. That one is kept, and with the quicker settings its highest saddle lay 0.86 eV lower in r²SCAN. In it the potential found 24 forms and tried 87 paths between them. Over all the searches, r²SCAN made 66 relaxations, screened the saddles that could matter by single points, and made 40 climbing-image elastic bands, from bent starts. No saddle's vibrations were calculated. The search lets the guest push out a host atom that stays near, but adds no other defect to the ideal crystal. This is diffusion through the perfect lattice, while in a real film grain boundaries are often much faster.", "definitions": "The migration barrier is the highest saddle of the lowest path found on which the guest can travel without end, over the defect's lowest form. The highest saddle over the guest's own element is the solution energy plus the barrier. The guest comes from white (β) Sn. A relaxation volume is by how much the defect would swell the crystal at a fixed shape (which the bulk modulus also assumes), and directions are on the conventional cell's three axes.", "known_errors": "Interstitials' barriers in compounds haven't been checked against measurements. In tests, a final mesh 1.6 times as dense moved 9 barriers by 0.01 eV on average (0.4% of their size, and 0.03 eV at most), and 21 vacancies' formation energies by 0.03 eV on average (1.4% of their size, and 0.13 eV at most). Cells of twice the size moved 14 barriers by 0.09 eV on average (3.0% of their size, and 0.39 eV at most), and 12 vacancies' formation energies by 0.07 eV on average (2.3% of their size, and 0.29 eV at most). VASP in our DFT code's place moved 7 barriers by 0.01 eV on average (0.3% of their size, and 0.02 eV at most), and 4 vacancies' formation energies by 0.01 eV on average (0.3% of their size, and 0.02 eV at most). The search can miss a lower path or form. Of 53 routes that a test searched again, twice as hard and with other potentials, 4 ended with a saddle or a resting form over 0.1 eV lower, and 2 with one that much higher, by up to 23% of the barrier. ", "host": {"name": "Nb₄N₃", "structure": "Nb₄N₃ type, which is rock salt with ordered vacancies on a quarter of the nitrogen sites", "space_group": "I4/mmm (139)", "r²SCAN lattice constants, Å": [4.396, 4.396, 8.615], "r²SCAN bulk modulus, GPa": 299, "supercell": "112 sites, at least 12.31 Å from their images", "formation energy, eV per atom": {"r²SCAN": -1.13, "PBEsol": -1.17, "RPBE": -0.84, "optB86b-vdW": -1.16}, "r²SCAN mean Bader charges, e": {"Nb": 1.36, "N": -1.82}, "r²SCAN chemical potentials, in eV from the pure elements'": {"Nb-rich (where N vacancies cost nothing)": {"Nb": -0.1, "N": -2.51}, "N-rich (where Nb vacancies cost nothing)": {"Nb": -1.73, "N": -0.34}}}, "values": {"migration barrier, eV": {"r²SCAN": 2.91, "PBEsol": 3.04, "RPBE": 2.65, "optB86b-vdW": 2.98}, "solution energy, eV": {"r²SCAN": 7.57, "PBEsol": 7.25, "RPBE": 7.29, "optB86b-vdW": 7.16}, "highest saddle over the guest's own element, eV": {"r²SCAN": 10.48, "PBEsol": 10.29, "RPBE": 9.94, "optB86b-vdW": 10.14}, "directions": "That barrier is for travel within the (0 0 1) plane or any equivalent.", "migration barrier in all three dimensions (an upper bound), eV": {"r²SCAN": 3.84, "PBEsol": 4.01, "RPBE": 3.53, "optB86b-vdW": 3.92}, "agreement": "r²SCAN, PBEsol, RPBE and optB86b-vdW put the migration barrier from 2.65 to 3.04 eV, a spread of 13% of r²SCAN's value."}, "rates": {"about": "Each is log₁₀ of a rate in s⁻¹, as ν exp(−E/kT) with that functional's energy. ν is 11 THz, the frequency in a sine-shaped well of the limiting hop's r²SCAN height, length and mass. That leaves out the entropy and the number of equivalent hops, which can add two or more decades, and an error of 0.1 eV is 0.75 decades at 400 °C.", "one interstitial's passages over the highest saddle": {"100 °C": {"r²SCAN": -26.3, "PBEsol": -28.1, "RPBE": -22.7, "optB86b-vdW": -27.2}, "400 °C": {"r²SCAN": -8.8, "PBEsol": -9.8, "RPBE": -6.8, "optB86b-vdW": -9.3}, "800 °C": {"r²SCAN": -0.6, "PBEsol": -1.3, "RPBE": 0.6, "optB86b-vdW": -1.0}}}, "the lowest form, in r²SCAN": {"form": "The guest lies off the sites, 2.08 Å from the nearest.", "guest's nearest atoms' distances, Å": {"Nb": [2.5, 2.5, 2.52, 2.52, 2.55, 2.55], "N": [3.04, 3.04, 3.05, 3.05, 3.07, 3.13, 3.15, 3.16, 3.17, 3.18, 3.18, 3.21]}, "guest's Bader charge, e": -0.55, "guest's Bader volume, Å³": 17.8, "guest's moment, μB": 0.0, "relaxation volume, Å³": 21.9, "atoms around the guest (x y z from it, Å)": "Nb -0.24 0.16 -2.48; Nb -0.19 0.21 2.48; Nb 2.52 0.05 0.00; Nb -0.06 -2.52 0.00; Nb -0.06 2.55 -0.01; Nb -2.55 0.05 0.01; N 2.12 0.05 -2.17; N 2.13 0.05 2.17; N -0.06 -2.13 2.17; N -0.06 -2.14 -2.17; N 2.17 -2.17 0.00; N 2.17 2.26 0.00; N -2.27 -2.18 0.00; N -0.05 2.30 -2.17; N -0.05 2.32 2.16; N -2.32 0.04 2.17; N -2.34 0.04 -2.15; N -2.28 2.27 0.00"}, "the highest saddle, in r²SCAN": {"on a hop in which": "an atom of N moves 3.04 Å", "that atom's nearest atoms' distances, Å": {"Nb": [1.9, 1.91, 2.02, 2.09], "N": [2.45, 2.47]}, "guest's nearest atoms' distances, Å": {"Nb": [2.5, 2.52, 2.53, 2.54, 2.54, 2.56], "N": [3.01, 3.02, 3.07, 3.08, 3.09, 3.1, 3.16, 3.18, 3.2, 3.21, 3.23]}, "guest's Bader charge, e": -0.62, "guest's Bader volume, Å³": 18.3, "guest's moment, μB": 0.0, "relaxation volume, Å³": 29.2, "atoms around the guest (x y z from it, Å)": "Nb -0.21 0.23 -2.48; Nb -0.27 0.13 2.50; Nb 2.52 -0.04 0.12; Nb -0.12 2.53 0.08; Nb -0.10 -2.53 0.02; Nb -2.56 -0.01 0.02; N 2.23 -0.09 -2.02; N -0.10 -2.13 -2.14; N 2.09 -0.01 2.25; N 2.14 2.20 0.16; N 2.14 -2.24 0.05; N -0.11 -2.17 2.20; N -0.11 2.25 2.22; N -2.35 -0.01 -2.14; N -2.30 -2.22 0.05; N -2.32 2.22 0.05; N -2.38 0.00 2.19"}, "path": {"about": "Energies here are r²SCAN's with the quicker settings, over form A, which is the lowest with the final ones. These hops can be repeated without end, and each round advances the guest by 3.11 Å along [1 -1 0] on average.", "forms": {"A": {"energy, eV": 0.0, "form": "The guest lies off the sites, 2.08 Å from the nearest."}, "B": {"energy, eV": 0.84, "form": "The guest lies off the sites, 1.85 Å from the nearest. Empty or shared site: N (2.7 Å from the guest). An atom of N (5.0 Å from the guest) lies off the sites, 2.17 Å from an atom of Nb."}, "C": {"energy, eV": 1.95, "form": "The guest is on a site of N, 0.06 Å from its centre. An atom of N (3.2 Å from the guest) lies off the sites, 2.14 Å from an atom of Nb."}}, "hops": [{"from": "A", "to": "B", "in which": "an atom of N moves 3.04 Å", "top, eV": 2.98}, {"from": "B", "to": "C", "in which": "the guest moves 2.62 Å", "top, eV": 2.58}, {"from": "C", "to": "B", "in which": "the guest moves 2.62 Å", "top, eV": 2.58}, {"from": "B", "to": "A", "in which": "an atom of N moves 3.04 Å", "top, eV": 2.98}]}, "run_times": ["r²SCAN relaxation of the perfect supercell, in our DFT code (112 atoms): 61 s on 16 vCPUs (AMD EPYC).", "r²SCAN single points at the full cutoff, on the fine mesh with a search for lower electronic states, and on the coarse mesh, in our DFT code (112 atoms): 877 s on 16 vCPUs (AMD EPYC).", "single points in PBEsol, RPBE, optB86b-vdW, in our DFT code (112 atoms): 143 s on 8 vCPUs (AMD EPYC).", "relaxations of a reference crystal or molecule in each functional, in our DFT code, 8 runs (1 to 7 atoms): 7 to 106 s each on 8 vCPUs (AMD EPYC).", "a search for forms and paths with the learned potential PET-OMat-S 1.0, which only proposes structures, 2 runs (113 atoms): 1,227 to 2,096 s each on 8 vCPUs (AMD EPYC, Intel Xeon).", "a stretch of the search for the lowest path, which is many r²SCAN relaxations and elastic bands, in our DFT code, 3 runs (113 atoms): 269 to 438 s each on one H100.", "a search for forms and paths with the learned potential PET-MAD-S 1.6, which only proposes structures (113 atoms): 6,557 s on 8 vCPUs (AMD EPYC).", "r²SCAN single points at the full cutoff, on the fine mesh with a search for lower electronic states, and on the coarse mesh, in our DFT code, 4 runs (113 atoms): 39 to 55 s each on one H100.", "single points in PBEsol, RPBE, optB86b-vdW, in our DFT code (113 atoms): 24 s on one H100."]}